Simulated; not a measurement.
{"series": "Pairs of a vacancy of O with a defect on a site of O in monoclinic HfO2, at the charge -1", "what_changes": "the partner", "about": "These values are gathered from the members' own records, and the series may have further members that aren't given here. A pair of members is compared in the methods that have both. The methods disagree on it if two put it in opposite orders, each by more than any stated margin, and it's otherwise too close to tell if one is within that margin. Signs are counted likewise. A percentage is null where the mean size is within the margin. Agreement between methods doesn't show that they're right.", "quantities": [{"quantity": "the relaxation volume with the Fermi level tied to the valence band's edge, in Å³", "methods_and_checks": ["Plane-wave PAW DFT, from supercells' stresses, with each method on its own lattice. Against measurements, and as a share of their mean size, HSE06 missed the volumes of 12 dopants in Si, Ge, GaAs and diamond by 20% on average, the pressure shifts of 16 levels in Si, Ge, GaAs and InP by 19%, and the traceless dipoles of 6 defects in Si and diamond by 26%, with every clear sign right. Most of those levels' shifts are largely the band's own. No other host was checked, and so no oxide or nitride."], "members": [{"member": "C on a site of O", "HSE06": 4.7, "DD-r²SCAN": 6.8, "r²SCAN": 6.3}, {"member": "F on a site of O", "HSE06": 0.8, "DD-r²SCAN": 1.7, "r²SCAN": 1.4}, {"member": "N on a site of O", "HSE06": 0.9, "DD-r²SCAN": 1.9, "r²SCAN": 1.4}, {"member": "a vacancy of O", "HSE06": -2.2, "DD-r²SCAN": -1.3, "r²SCAN": -1.7}], "agreement": {"margin": 0.7, "all methods": {"on_each_member's_sign": {"agree": 4, "disagree": 0}, "on_each_pair's_order": {"agree": 5, "disagree": 0, "too_close_to_tell": 1}}, "DD-r²SCAN against HSE06": {"on_each_member's_sign": {"agree": 4, "disagree": 0}, "on_each_pair's_order": {"agree": 5, "disagree": 0, "too_close_to_tell": 1}, "mean_difference": 1.22, "mean_absolute_difference_as_percent_of_the_mean_size": 57.0, "mean_absolute_difference_in_changes_between_members_as_percent_of_their_mean_size": 17.8}, "r²SCAN against HSE06": {"on_each_member's_sign": {"agree": 4, "disagree": 0}, "on_each_pair's_order": {"agree": 5, "disagree": 0, "too_close_to_tell": 1}, "mean_difference": 0.8, "mean_absolute_difference_as_percent_of_the_mean_size": 37.2, "mean_absolute_difference_in_changes_between_members_as_percent_of_their_mean_size": 16.3}}}]}